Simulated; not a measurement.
{"formula": "Sr4SbAt5", "space_group": "C2/m", "property": "orbital make-up of the electronic states", "method": {"name": "r²SCAN+rVV10, with Löwdin's projections of the states", "program": "our DFT code", "known_error": "In our tests on 61 crystals, our DFT code and VASP agreed within 0.05 eV on a centre and 1 point on a share nine times in ten, but another choice of orbitals often changes a share by 10 to 60% of itself, and typically moves a centre by 0.1 eV, or by 0.3 for an early metal's d and 0.7 for a metal's p."}, "notes": ["Our DFT code projects the states on free atoms' orbitals, made orthogonal by Löwdin's method, and our own script averages over energy, so counts and shares are approximate.", "A shell's centre is the mean energy of the middle 80% of its filled states, over all its element's atoms, and its marks are the means around their 10% and 90% points. Its count includes its share of the bonds, so a formally empty shell has one too.", "Energies are from the valence-band top, and states are counted down to −17 eV. A shell may have gaps between its marks, so its centre is a mean and needn't be a level. Weight in a distant band can pull a mark far out, and the centre too.", "The shares of the highest filled and the lowest empty state are means over any states that are degenerate with them. Those within 0.3 eV can differ, since a flatter band nearby can outweigh that state.", "The rest of the states lies in shells that aren't named, such as most elements' outer s, or in no orbital, as between the atoms. Most metals' empty p shells aren't projected on, so their neighbours' counts and shares take in part of that weight.", "The empty d shell of Sr is projected on for the shares, and not for the counts.", "The d shell of Sr is wide enough to take in part of the neighbours' states, so its weight in the filled states can be too high.", "These states are calculated without spin–orbit coupling, which would split At 6p and Sb 5p.", "The remaining notes are on the crystal's structure and ground state.", "Nearly all the compounds of At from which the hull is built are copies of like elements' compounds, so a missing competing phase is likelier than usual.", "Spin–orbit coupling, left out unless a result names it, is strong in At. In our r²SCAN tests it raised four astatides' formation energies by 0.2 eV per At atom, lowered KAtF₄'s by as much, and narrowed the astatides' gaps by up to 0.9 eV.", "The gap in r²SCAN+rVV10 is typically 20 to 30% too narrow, by our tests.", "With spin–orbit coupling a gap in r²SCAN+rVV10 is usually too narrow, so it needn't be nearer the real one than the gap without."], "values": {"filled_shells": {"Sb 5s": {"electrons_per_atom": 1.8, "centre_eV": -7.65, "lower_mark_eV": -7.8, "upper_mark_eV": -7.3}, "Sb 5p": {"electrons_per_atom": 5.0, "centre_eV": -0.65, "lower_mark_eV": -1.4, "upper_mark_eV": -0.3}, "At 6p": {"electrons_per_atom": 5.7, "centre_eV": -2.66, "lower_mark_eV": null, "upper_mark_eV": -1.9}}, "shares_within_0.3_eV_of_the_valence_band_top_percent": {"Sb 5p": 67, "Sr 4d": 27, "At 6p": 4, "the rest": 2}, "shares_within_0.3_eV_of_the_conduction_band_bottom_percent": {"Sr 4d": 90, "At 6p": 3, "Sb 5p": 1, "the rest": 6}, "shares_of_the_highest_filled_state_percent": {"Sb 5p": 70, "Sr 4d": 23, "At 6p": 5, "the rest": 1}, "shares_of_the_lowest_empty_state_percent": {"Sr 4d": 93, "At 6p": 1, "the rest": 5}}, "structure": {"cell": {"a": 20.842, "b": 4.797, "c": 9.408, "beta": 104.95}, "sites": [["Sr", "4i", 0.1607, 0, 0.093], ["Sr", "4i", 0.4951, 0, 0.7632], ["Sb", "2a", 0, 0, 0], ["At", "2c", 0, 0, 0.5], ["At", "4i", 0.3265, 0, 0.65], ["At", "4i", 0.3319, 0, 0.1674]], "relaxed_in": "r²SCAN+rVV10", "starting_structure": "a guess, made by putting other elements into another crystal's structure, with its cell estimated from like compounds, by learned potentials and a fit to DFT's volumes"}, "ground_state": {"method": "r²SCAN+rVV10", "program": "our DFT code", "energy_above_hull_meV_per_atom": 7, "magnetic_order": "none"}, "notes_on_the_results": {"notes": ["Part of At 6p lies far down, among the s bands, which pull its lower mark down to −3.5 eV, so that isn't given as a value."]}, "run_times": {"this_property": ["Our DFT code, r²SCAN+rVV10 single point with density of states, 2 runs (10 atoms, 108 k-points, 864-point k-mesh for the density of states): 2.2 to 2.6 min each on 16 vCPUs (Intel Xeon).", "Of these, the runs added for the analysis of the shells (methods run: r²SCAN+rVV10) used 36 vCPU-minutes.", "Of these, the runs added for the analysis of the band edges (methods run: r²SCAN+rVV10) used 42 vCPU-minutes.", "A calculation may also rest on runs that weren't added for it."]}}